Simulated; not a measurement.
{"material": "Pa-3 PtAs₂(110) on Fd-3m Mg₂GeO₄(110)", "family": "junctions of semiconductors and insulators", "design": {"substrate": "Mg2GeO4", "film": "PtAs2", "fit": 1}, "method": "One abrupt interface between two stoichiometric slabs in vacuum, at 0 K, with the film strained to the substrate. Indices are on the axes of each space group's standard setting. Each crystal was relaxed beforehand in r²SCAN+rVV10 in VASP. The learned potential PET-MAD ranked its faces and endings, and with D3 chose the arrangement, and but for magnetic metals and some other magnets set the film's thinning and inner displacements and each slab's far face, which DFT holds as they are. r²SCAN+rVV10 in our DFT code (PAW, 480 eV, dipole correction) relaxed up to 6 Å on each side of the interface, and the same atoms of each slab alone, for up to three pairs of endings. The values are those of the pair with the highest work of separation less the cost of its two cuts, which is the potential's less what the bare slabs gain in DFT. Band edges are those of the unstrained bulk crystals in HSE06, plus any spin–orbit shift, lined up by the atoms' potentials in each slab's middle, and followed to the interface along any field there. The spin–orbit shifts of Mg₂GeO₄ and PtAs₂ are from r²SCAN in VASP.", "check_against_measurements": {"summary": "The valence offsets were compared with published measurements on 103 pairs, whatever face was measured, and the conduction offsets on 40, many of them derived from measured gaps. They were 0.91 and 0.93 eV off (root mean square). Half of the valence offsets were within 0.38 eV, but 19 missed by over 1 eV, and the worst by 3.9 eV. Sorted afterwards, those with a face that is said to be made neutral by a partly filled plane, or with a warning of a field, did no better than predicting no change, and those with a gap of over 6 eV were about 1.2 eV off. The work and the dipole are unchecked. About a fifth of the library was added after this comparison: most of its magnets, ordered alloys and semimetals, every crystal of over 24 atoms, and those with Pr, Nd or a noble gas.", "properties": {"valence offset": {"bar": "missed, with a mean error in a change of 0.92 eV, against a bar of 0.35 and 1.76 for predicting no change", "least_change_taken_as_resolved": "0.95 eV"}, "conduction offset": {"bar": "missed, with a mean error in a change of 0.70 eV, against a bar of 0.35 and 1.42 for predicting no change", "least_change_taken_as_resolved": "0.95 eV"}}}, "known_limit": "Our DFT code often warns that a k-mesh, which is shifted off Γ, lacks the crystal's symmetry. For 107 bulk crystals with that warning, the HSE06 gaps were within 0.1 eV of VASP's. Its effect on the slabs is untested.", "warnings": ["Nothing tests how far the two crystals would react in time, or whether this interface could be grown. Other faces, endings or oxygen contents can give very different values."], "caution": "Some of these results are doubtful; see the notes after them.", "substrate": {"formula": "Mg2GeO4", "space_group": "Fd-3m", "lattice_lengths_A": [8.221, 8.221, 8.221], "face": "(110)", "cells_in_the_ending": 1, "outer_planes_before_relaxing": "MgO₂, Mg₂Ge₂O₄ at 1.5 Å, Mg₂O₄ at 2.9 Å (the cut goes through a plane of Mg₂O₄, and leaves it partly filled, with MgO₂)", "on_the_relaxed_bare_face": "each element's outermost atom lies at a depth of 0.0 Å for Mg, 0.2 Å for O and 1.2 Å for Ge", "hse06_gap_eV": 5.25, "r2scan_rvv10_gap_without_spin_orbit_coupling_eV": 4.12, "spin_orbit_coupling_included": true, "bare_ionisation_energy_eV": 8.12, "bare_electron_affinity_eV": 2.87}, "film": {"formula": "PtAs2", "space_group": "Pa-3", "lattice_lengths_A": [5.996, 5.996, 5.996], "face": "(110)", "cells_in_the_ending": 1, "outer_planes_before_relaxing": "As, Pt₂As₂ at 1.0 Å, As₂ at 2.0 Å (the cut goes through a plane of As₂, and leaves it partly filled, with As)", "on_the_relaxed_bare_face": "each element's outermost atom lies at a depth of 0.0 Å for As and 1.2 Å for Pt", "note": "The lattice lengths are the unstrained crystal's, and the bare levels the strained film's.", "hse06_gap_eV": 0.64, "r2scan_rvv10_gap_without_spin_orbit_coupling_eV": 0.44, "spin_orbit_coupling_included": true, "bare_ionisation_energy_eV": 5.25, "bare_electron_affinity_eV": 4.61}, "fit": "1 cell of PtAs₂(110) on 1 of Mg₂GeO₄(110), with [001] along [1-10], in 47.8 Å² and 164 atoms; the film is strained by −3.0% and −3.0% in the plane and +2.5% along its normal", "values": {"valence_offset_eV": 3.06, "conduction_offset_eV": -1.55, "work_of_separation_J_per_m2": 1.46, "shortest_distance_across_A": 2.09, "interface_dipole_eV": 0.19, "alignment": "straddling (type I), with the lower conduction edge in PtAs₂ and the higher valence edge in PtAs₂"}, "standard_errors": {}, "definitions": {"valence_offset_eV": "The film's valence edge less the substrate's.", "conduction_offset_eV": "The film's conduction edge less the substrate's.", "work_of_separation_J_per_m2": "The energy to part the interface into two relaxed slabs, with the film still strained.", "shortest_distance_across_A": "The shortest distance between an atom of the substrate and one of the film.", "interface_dipole_eV": "How far joining raises the film's levels against the substrate's, from where a common vacuum level puts them."}, "search": ["the learned potential PET-MAD, with D3's dispersion, relaxed 32 placings of 2 pairs of endings, and has a work of separation of 1.52 J/m² for this one", "Mg₂GeO₄ ends, before relaxing and in one cell of its face, in MgO₂, Mg₂Ge₂O₄ at 1.5 Å, Mg₂O₄ at 2.9 Å (the cut goes through a plane of Mg₂O₄, and leaves it partly filled, with MgO₂)", "PtAs₂ ends, before relaxing and in one cell of its face, in As, Pt₂As₂ at 1.0 Å, As₂ at 2.0 Å (the cut goes through a plane of As₂, and leaves it partly filled, with As)"], "other_endings": ["in the same DFT with Mg₂GeO₄ ending in another arrangement of the same planes, which ranks 0.08 J/m² behind: valence offset +3.82 eV, conduction offset −0.79 eV, dipole +1.17 eV and work of separation 1.35 J/m², with a bare ionisation energy of 7.90 eV for Mg₂GeO₄ and As–O nearest across (its joined cell's furthest atom, of O, moved 0.84 Å; less sure, for states deep in a bare slab's gap and a rearranged bare slab)"], "bonding": "shortest distance across 2.09 Å (Pt–O, the film's atom first); contacts within 1.17 times their covalent radii and 0.7 Å of both atoms' shortest: Pt–O 4.2 per nm² at 2.09–2.11 Å, As–Ge 2.1 per nm² at 2.64 Å, As–Mg 2.1 per nm² at 3.01 Å", "structure": {"cell_A": [[5.813, 0.0, 0.0], [0.0, 8.221, 0.0], [0.0, 0.0, 60.48]], "symbols": "O Mg O Mg Mg Ge Ge O O O O O O Mg Mg O O Mg Mg Ge Ge O O O O O O Mg Mg O O Mg Mg Ge Ge O O O O O O Mg Mg O O Mg Mg Ge Ge O O O O O O Mg Mg O O Mg Mg Ge Ge O O O O O O Mg Mg O O Mg Mg Ge Ge O O O O O O Mg Mg O O Mg Mg Ge Ge O O O O O Mg O As Pt Pt As As As As Pt Pt As As As As Pt Pt As As As As Pt Pt As As As As Pt Pt As As As As Pt Pt As As As As Pt Pt As As As As Pt Pt As As As As Pt Pt As As As As Pt Pt As As As As Pt Pt As As As", "substrate_atoms": 98, "positions_from_the_learned_potential_A": [[2.91, 1.04, 7.79], [2.9, 7.4, 7.82], [2.9, 5.51, 7.88], [1.59, 5.01, 9.2], [4.22, 5.01, 9.19], [0.0, 8.01, 9.67], [2.9, 2.06, 9.17], [4.33, 3.07, 9.28], [4.4, 7.19, 9.2], [1.48, 3.07, 9.28], [1.41, 7.19, 9.2], [2.91, 5.16, 10.75], [5.81, 5.19, 10.6], [5.81, 3.1, 10.57], [2.91, 7.17, 10.7], [2.91, 0.98, 10.71], [5.81, 1.07, 10.78], [4.32, 1.07, 12.17], [1.49, 1.07, 12.17], [2.91, 4.1, 12.16], [5.81, 6.11, 12.14], [1.42, 7.19, 12.12], [1.44, 3.1, 12.17], [4.39, 7.2, 12.12], [4.37, 3.1, 12.17], [0.0, 1.03, 13.61], [2.91, 1.03, 13.61], [2.91, 7.19, 13.61], [5.81, 3.08, 13.61], [5.81, 5.14, 13.62], [2.91, 5.14, 13.62], [1.45, 5.14, 15.07], [4.36, 5.14, 15.07], [0.0, 0.0, 15.07], [2.91, 2.06, 15.07], [4.36, 3.08, 15.07], [4.36, 7.19, 15.07], [1.45, 3.08, 15.07], [1.46, 7.19, 15.07], [2.91, 5.14, 16.52], [5.81, 5.14, 16.52], [5.81, 3.08, 16.52], [2.91, 7.19, 16.52], [2.91, 1.03, 16.52], [5.81, 1.03, 16.52], [4.36, 1.03, 17.97], [1.45, 1.03, 17.97], [2.91, 4.11, 17.97], [0.0, 6.17, 17.97], [1.46, 7.2, 17.97], [1.45, 3.08, 17.97], [4.36, 7.2, 17.97], [4.36, 3.08, 17.97], [5.81, 1.03, 19.42], [2.91, 1.03, 19.42], [2.91, 7.19, 19.43], [0.0, 3.08, 19.43], [0.0, 5.14, 19.43], [2.91, 5.14, 19.43], [1.45, 5.14, 20.88], [4.36, 5.14, 20.88], [0.0, 0.0, 20.88], [2.91, 2.06, 20.88], [4.36, 3.08, 20.88], [4.36, 7.19, 20.88], [1.45, 3.08, 20.88], [1.46, 7.19, 20.88], [2.91, 5.14, 22.33], [0.0, 5.14, 22.33], [0.0, 3.08, 22.33], [2.91, 7.19, 22.33], [2.91, 1.03, 22.34], [0.0, 1.03, 22.34], [4.36, 1.03, 23.79], [1.45, 1.03, 23.79], [2.91, 4.09, 23.75], [0.0, 6.16, 23.8], [1.45, 7.19, 23.78], [1.45, 3.08, 23.79], [4.37, 7.19, 23.79], [4.37, 3.08, 23.79], [0.01, 1.02, 25.26], [2.9, 1.02, 25.22], [2.91, 7.21, 25.23], [5.81, 3.05, 25.33], [0.01, 5.14, 25.27], [2.92, 5.16, 25.16], [1.55, 5.09, 26.63], [4.31, 5.08, 26.59], [0.0, 0.04, 26.75], [2.87, 2.13, 26.63], [4.34, 3.07, 26.7], [4.39, 7.19, 26.73], [1.45, 3.14, 26.67], [1.4, 7.16, 26.69], [2.99, 5.34, 27.98], [2.87, 7.29, 28.06], [2.66, 1.02, 27.99], [1.04, 4.18, 52.69], [3.33, 0.94, 51.49], [3.11, 4.76, 51.5], [5.51, 8.16, 51.8], [1.09, 1.96, 51.53], [5.46, 4.93, 50.77], [2.58, 6.99, 50.64], [0.34, 2.95, 49.35], [0.35, 7.06, 49.57], [2.57, 3.89, 49.33], [3.95, 1.97, 49.42], [3.91, 7.04, 48.56], [1.01, 0.85, 48.28], [3.26, 5.02, 47.26], [3.25, 0.86, 47.28], [5.51, 4.04, 47.25], [1.0, 6.02, 47.31], [5.5, 0.88, 46.28], [2.59, 2.93, 46.1], [0.36, 7.04, 45.11], [0.35, 2.94, 45.11], [2.6, 8.02, 45.1], [3.92, 6.07, 45.11], [3.93, 2.93, 44.11], [1.02, 4.99, 43.93], [3.26, 0.88, 42.93], [3.26, 4.99, 42.93], [5.5, 8.12, 42.94], [1.01, 1.86, 42.93], [5.5, 4.99, 41.94], [2.59, 7.04, 41.76], [0.36, 2.93, 40.76], [0.35, 7.05, 40.76], [2.6, 3.91, 40.76], [3.92, 1.96, 40.77], [3.93, 7.04, 39.77], [1.02, 0.88, 39.59], [3.26, 4.99, 38.59], [3.26, 0.88, 38.59], [5.5, 4.01, 38.6], [1.01, 5.97, 38.59], [5.5, 0.88, 37.59], [2.59, 2.93, 37.42], [0.36, 7.04, 36.42], [0.35, 2.94, 36.42], [2.6, 8.02, 36.42], [3.92, 6.07, 36.42], [3.93, 2.93, 35.42], [1.02, 4.99, 35.24], [3.26, 0.86, 34.26], [3.27, 5.0, 34.24], [5.52, 8.1, 34.25], [1.01, 1.85, 34.26], [5.51, 4.99, 33.26], [2.59, 7.05, 33.04], [0.37, 2.92, 32.11], [0.34, 7.03, 32.06], [2.61, 3.9, 32.08], [3.95, 1.94, 32.14], [3.92, 7.06, 30.99], [1.09, 0.9, 30.84], [3.12, 4.89, 30.01], [3.37, 1.08, 29.98], [5.41, 3.93, 29.96], [0.91, 5.98, 29.85], [5.55, 1.5, 28.91]], "relaxed_positions_A": [[2.91, 1.04, 7.79], [2.9, 7.4, 7.82], [2.9, 5.51, 7.88], [1.59, 5.01, 9.2], [4.22, 5.01, 9.19], [0.0, 8.01, 9.67], [2.9, 2.06, 9.17], [4.33, 3.07, 9.28], [4.4, 7.19, 9.2], [1.48, 3.07, 9.28], [1.41, 7.19, 9.2], [2.91, 5.16, 10.75], [5.81, 5.19, 10.6], [5.81, 3.1, 10.57], [2.91, 7.17, 10.7], [2.91, 0.98, 10.71], [5.81, 1.07, 10.78], [4.32, 1.07, 12.17], [1.49, 1.07, 12.17], [2.91, 4.1, 12.16], [5.81, 6.11, 12.14], [1.42, 7.19, 12.12], [1.44, 3.1, 12.17], [4.39, 7.2, 12.12], [4.37, 3.1, 12.17], [0.0, 1.03, 13.61], [2.91, 1.03, 13.61], [2.91, 7.19, 13.61], [5.81, 3.08, 13.61], [5.81, 5.14, 13.62], [2.91, 5.14, 13.62], [1.45, 5.14, 15.07], [4.36, 5.14, 15.07], [0.0, 0.0, 15.07], [2.91, 2.06, 15.07], [4.36, 3.08, 15.07], [4.36, 7.19, 15.07], [1.45, 3.08, 15.07], [1.46, 7.19, 15.07], [2.91, 5.14, 16.52], [5.81, 5.14, 16.52], [5.81, 3.08, 16.52], [2.91, 7.19, 16.52], [2.91, 1.03, 16.52], [5.81, 1.03, 16.52], [4.36, 1.03, 17.97], [1.45, 1.03, 17.97], [2.91, 4.11, 17.97], [0.0, 6.17, 17.97], [1.46, 7.2, 17.97], [1.45, 3.08, 17.97], [4.36, 7.2, 17.97], [4.36, 3.08, 17.97], [5.81, 1.03, 19.42], [2.91, 1.03, 19.42], [2.91, 7.19, 19.43], [0.0, 3.08, 19.43], [0.0, 5.14, 19.43], [2.91, 5.14, 19.43], [1.45, 5.14, 20.88], [4.36, 5.14, 20.88], [0.0, 0.0, 20.88], [2.91, 2.06, 20.88], [4.36, 3.08, 20.88], [4.36, 7.19, 20.88], [1.45, 3.08, 20.88], [1.46, 7.19, 20.88], [2.91, 5.14, 22.33], [0.0, 5.14, 22.33], [0.0, 3.08, 22.33], [2.91, 7.19, 22.33], [2.91, 1.03, 22.34], [0.0, 1.03, 22.34], [4.36, 1.04, 23.79], [1.45, 1.03, 23.79], [2.91, 4.09, 23.76], [0.01, 6.16, 23.8], [1.45, 7.19, 23.79], [1.45, 3.09, 23.79], [4.37, 7.19, 23.8], [4.37, 3.09, 23.8], [0.01, 1.03, 25.25], [2.9, 1.03, 25.22], [2.91, 7.22, 25.24], [5.81, 3.06, 25.33], [0.02, 5.14, 25.28], [2.92, 5.16, 25.17], [1.56, 5.1, 26.64], [4.32, 5.08, 26.6], [0.01, 0.05, 26.74], [2.87, 2.14, 26.65], [4.34, 3.08, 26.72], [4.4, 7.21, 26.74], [1.45, 3.15, 26.68], [1.41, 7.17, 26.7], [3.02, 5.35, 27.99], [2.88, 7.3, 28.08], [2.66, 1.03, 28.01], [1.01, 4.11, 52.69], [3.3, 0.87, 51.49], [3.08, 4.69, 51.5], [5.48, 8.09, 51.8], [1.06, 1.89, 51.53], [5.43, 4.86, 50.77], [2.55, 6.92, 50.64], [0.31, 2.88, 49.35], [0.32, 6.99, 49.57], [2.54, 3.82, 49.33], [3.92, 1.9, 49.43], [3.88, 6.97, 48.56], [0.98, 0.78, 48.28], [3.23, 4.95, 47.26], [3.23, 0.79, 47.29], [5.48, 3.97, 47.25], [0.97, 5.95, 47.31], [5.47, 0.81, 46.28], [2.56, 2.86, 46.1], [0.33, 6.97, 45.11], [0.32, 2.86, 45.11], [2.57, 7.95, 45.11], [3.89, 6.0, 45.11], [3.9, 2.86, 44.11], [1.0, 4.92, 43.93], [3.23, 0.81, 42.94], [3.23, 4.92, 42.94], [5.47, 8.05, 42.94], [0.99, 1.79, 42.94], [5.47, 4.92, 41.94], [2.56, 6.97, 41.76], [0.33, 2.86, 40.77], [0.32, 6.97, 40.77], [2.57, 3.84, 40.76], [3.89, 1.89, 40.77], [3.9, 6.97, 39.77], [1.0, 0.81, 39.59], [3.23, 4.92, 38.59], [3.23, 0.81, 38.59], [5.47, 3.94, 38.6], [0.99, 5.9, 38.59], [5.47, 0.81, 37.6], [2.56, 2.86, 37.42], [0.33, 6.97, 36.42], [0.32, 2.86, 36.42], [2.57, 7.95, 36.42], [3.89, 6.0, 36.42], [3.9, 2.86, 35.43], [1.0, 4.92, 35.25], [3.23, 0.79, 34.27], [3.23, 4.93, 34.25], [5.48, 8.02, 34.24], [0.99, 1.77, 34.28], [5.47, 4.93, 33.26], [2.57, 6.98, 33.0], [0.34, 2.85, 32.15], [0.3, 6.95, 32.03], [2.58, 3.83, 32.1], [3.92, 1.88, 32.19], [3.9, 7.02, 30.94], [1.06, 0.85, 30.86], [3.1, 4.76, 29.99], [3.34, 1.11, 30.0], [5.38, 3.83, 30.01], [0.92, 5.86, 29.84], [5.54, 1.5, 28.93]], "largest_force_eV_per_A": 0.057}, "notes_on_the_results": {"warnings": ["Mg₂GeO₄'s bare levels, and so the dipole, are those of its partly filled plane, and may be far from a real surface's. So may the line-up, where the crystals hardly bond.", "Alone, the slab of PtAs₂ has states deep in its gap, as a face that isn't fully reconstructed does. Its bare levels, the dipole and the work may therefore be far from a real surface's, and so may the line-up where the crystals hardly bond.", "Alone, the slab of Mg₂GeO₄ has rearranged, moving an atom of O by 1.5 Å. Its bare levels are that slab's, and the work is measured against it.", "The comparison with measurements had no search of the whole zone, and took every spin–orbit shift from r²SCAN, so it doesn't test how the edges of PtAs₂ are found here."]}, "run_times": ["structure search with the learned potential PET-MAD and D3 (164 atoms): 470 s on 16 vCPUs (AMD EPYC).", "r²SCAN+rVV10 potentials and edges of a bulk crystal in our DFT code, 2 runs (12 to 14 atoms): 4 to 6 s each on 16 vCPUs (AMD EPYC).", "HSE06 band edges of a bulk crystal in our DFT code, 2 runs (12 to 14 atoms): 10 to 12 s each on 16 vCPUs (AMD EPYC).", "r²SCAN+rVV10 relaxation of a slab in our DFT code, 5 runs (66 to 164 atoms): 53 to 774 s each on 16 vCPUs (AMD EPYC).", "r²SCAN+rVV10 single point of a slab in our DFT code, 5 runs (66 to 164 atoms): 53 to 649 s each on 16 vCPUs (AMD EPYC, Intel Xeon).", "HSE06 band edges of Mg₂GeO₄, at listed points and over the zone, in our DFT code (14 atoms): 14 s on 16 vCPUs (AMD EPYC).", "HSE06 band edges of PtAs₂, at listed points and over the zone, in our DFT code (12 atoms): 17 s on 16 vCPUs (AMD EPYC)."]}